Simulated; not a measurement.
{"series": "On oxides, BCl₃ converts the oxide: a metal atom leaves with Cl ligands, and the rest of the reagent stays", "what_changes": "the surface", "about": "These values are gathered from the members' own records, and the series may have further members that aren't given here. A pair of members is compared in the methods that have both. The methods disagree on it if two put it in opposite orders, each by more than any stated margin, and it's otherwise too close to tell if one is within that margin. Signs are counted likewise. A percentage is null where the mean size is within the margin. Agreement between methods doesn't show that they're right.", "quantities": [{"quantity": "the energy of the conversion, in eV", "methods_and_checks": ["A model of a step in thermal atomic layer etching. Materials and reagents are varied systematically, so this pair needn't be a known or workable etch. Each value is the energy of its equation's right side less the left, so a large positive one is a very unfavourable step. What isn't in square brackets is a gas. Each gas is the one written molecule, though some would condense or form dimers, as those of Al and Ga do strongly. A conversion counts from the free reagent and the bare surface, so it includes the binding of all that stays. The merely adsorbed reagent may lie far lower, so a negative value doesn't show that the oxide is etched. Plane-wave PAW DFT, with no zero-point terms. Learned potentials proposed the structures, r²SCAN+rVV10 converged them, and any other method is a single point on those. RPBE has no dispersion term, so can put a state that dispersion binds, as it does a large adsorbed molecule, far too high. This sort of step hasn't been checked against measurements on surfaces. With two or more ligands on the atom, one search alone can miss a far lower form. "], "members": [{"member": "amorphous SiO₂ with 1.4 free OH per nm²", "note": "[surface] + 2 BCl₃ → [converted surface, 2 Cl] + SiCl₄. In the converted surface, 1 of the surface's own O has changed site. That state's energy includes this, on which the methods can differ much. By a learned potential, the surface with 2 B in place of its Si atom, and 2 Cl adsorbed is metastable by about 1.5 eV. The reacting Si is in a strained three-membered ring, so it's probably more reactive than most of a silica surface. The whole face can rebuild to a lower form. Its own record lists a doubt. ", "r²SCAN+rVV10": -2.91, "HSE06-D3(BJ)": -2.96, "rev-vdW-DF2": -2.66, "RPBE": -2.02, "ωB97M-V": -2.94}, {"member": "bare CaO(100)", "note": "[surface] + BCl₃ → [converted surface, 1 Cl] + CaCl₂.", "r²SCAN+rVV10": -1.2, "HSE06-D3(BJ)": -1.19, "rev-vdW-DF2": -1.01, "RPBE": -1.48, "ωB97M-V": -1.29}, {"member": "bare CoO(100)", "note": "[surface] + BCl₃ → [converted surface, 1 Cl] + CoCl₂. HSE06-D3(BJ) and rev-vdW-DF2 are less sure here.", "r²SCAN+rVV10": -0.67, "HSE06-D3(BJ)": -0.55, "rev-vdW-DF2": -1.28, "RPBE": -1.34}, {"member": "bare Cr₂O₃(01-12)", "note": "[surface] + BCl₃ → [converted surface] + CrCl₃.", "r²SCAN+rVV10": 1.35, "HSE06-D3(BJ)": 1.24, "rev-vdW-DF2": 1.02, "RPBE": 0.68, "ωB97M-V": 1.29}, {"member": "bare CuO(111)", "note": "[surface] + BCl₃ → [converted surface, 1 Cl] + CuCl₂. RPBE and rev-vdW-DF2 are less sure here. Its own record lists a doubt.", "r²SCAN+rVV10": -1.41, "HSE06-D3(BJ)": -1.66, "rev-vdW-DF2": -1.04, "RPBE": -1.31}, {"member": "bare Cu₂O(111)", "note": "[surface] + BCl₃ → [converted surface, 2 Cl] + CuCl. In the converted surface, 2 of the surface's own O have changed site. That state's energy includes this, on which the methods can differ much. In the surface with 1 B in place of its Cu atom, and 2 Cl adsorbed, the gap has all but closed in r²SCAN+rVV10, and the methods can differ much over that. By a learned potential, the surface with 1 B in place of its Cu atom, and 2 Cl adsorbed is metastable by about 0.3 eV. Its own record lists a doubt.", "r²SCAN+rVV10": -1.45, "HSE06-D3(BJ)": -1.61, "rev-vdW-DF2": -1.35, "RPBE": -1.24}, {"member": "bare MgO(100)", "note": "[surface] + BCl₃ → [converted surface, 1 Cl] + MgCl₂.", "r²SCAN+rVV10": 0.81, "HSE06-D3(BJ)": 0.86, "rev-vdW-DF2": 0.8, "RPBE": 0.75, "ωB97M-V": 0.64}, {"member": "bare MnO(100)", "note": "[surface] + BCl₃ → [converted surface, 1 Cl] + MnCl₂. HSE06-D3(BJ) is less sure here.", "r²SCAN+rVV10": -1.24, "HSE06-D3(BJ)": -1.07, "rev-vdW-DF2": -1.67, "RPBE": -1.65, "ωB97M-V": -0.79}, {"member": "bare NiO(100)", "note": "[surface] + BCl₃ → [converted surface, 1 Cl] + NiCl₂. HSE06-D3(BJ) is less sure here.", "r²SCAN+rVV10": 0.4, "HSE06-D3(BJ)": 0.28, "rev-vdW-DF2": -0.28, "RPBE": -0.34, "ωB97M-V": 0.34}, {"member": "bare amorphous Al₂O₃", "note": "[surface] + BCl₃ → [converted surface] + AlCl₃. Its own record lists a doubt.", "r²SCAN+rVV10": -1.39, "HSE06-D3(BJ)": -1.34, "rev-vdW-DF2": -1.37, "RPBE": -1.54, "ωB97M-V": -1.46}, {"member": "bare amorphous HfO₂", "note": "[surface] + 2 BCl₃ → [converted surface, 2 Cl] + HfCl₄. In the converted surface, 2 of the surface's own O have changed site. That state's energy includes this, on which the methods can differ much. Its own record lists a doubt.", "r²SCAN+rVV10": -4.41, "HSE06-D3(BJ)": -4.48, "rev-vdW-DF2": -4.0, "RPBE": -3.18, "ωB97M-V": -4.45}, {"member": "bare bixbyite In₂O₃(111)", "note": "[surface] + BCl₃ → [converted surface] + InCl₃.", "r²SCAN+rVV10": 0.1, "HSE06-D3(BJ)": -0.03, "rev-vdW-DF2": -0.07, "RPBE": -0.33}, {"member": "bare bixbyite Sc₂O₃(111)", "note": "[surface] + BCl₃ → [converted surface] + ScCl₃.", "r²SCAN+rVV10": 1.35, "HSE06-D3(BJ)": 1.53, "rev-vdW-DF2": 1.31, "RPBE": 0.99, "ωB97M-V": 1.39}, {"member": "bare bixbyite Y₂O₃(111)", "note": "[surface] + BCl₃ → [converted surface] + YCl₃. In the converted surface, 2 of the surface's own O have changed site. That state's energy includes this, on which the methods can differ much.", "r²SCAN+rVV10": 0.8, "HSE06-D3(BJ)": 0.94, "rev-vdW-DF2": 0.85, "RPBE": 0.38, "ωB97M-V": 0.87}, {"member": "bare monoclinic HfO₂(-111)", "note": "[surface] + 2 BCl₃ → [converted surface, 2 Cl] + HfCl₄. In the converted surface, 1 of the surface's own O has changed site. That state's energy includes this, on which the methods can differ much.", "r²SCAN+rVV10": -4.74, "HSE06-D3(BJ)": -4.79, "rev-vdW-DF2": -4.25, "RPBE": -3.22, "ωB97M-V": -4.85}, {"member": "bare monoclinic ZrO₂(-111)", "note": "[surface] + 2 BCl₃ → [converted surface, 2 Cl] + ZrCl₄. In the converted surface, 1 of the surface's own O has changed site. That state's energy includes this, on which the methods can differ much.", "r²SCAN+rVV10": -4.92, "HSE06-D3(BJ)": -4.89, "rev-vdW-DF2": -4.42, "RPBE": -3.36, "ωB97M-V": -5.01}, {"member": "bare rutile GeO₂(110)", "note": "[surface] + 2 BCl₃ → [converted surface, 2 Cl] + GeCl₄. Its own record lists a doubt.", "r²SCAN+rVV10": -2.78, "HSE06-D3(BJ)": -2.82, "rev-vdW-DF2": -2.8, "RPBE": -1.97, "ωB97M-V": -3.02}, {"member": "bare rutile SnO₂(110)", "note": "[surface] + 2 BCl₃ → [converted surface, 2 Cl] + SnCl₄. Its own record lists a doubt.", "r²SCAN+rVV10": -4.03, "HSE06-D3(BJ)": -4.08, "rev-vdW-DF2": -3.88, "RPBE": -2.99, "ωB97M-V": -4.4}, {"member": "bare wurtzite ZnO(10-10)", "note": "[surface] + BCl₃ → [converted surface, 1 Cl] + ZnCl₂.", "r²SCAN+rVV10": -2.87, "HSE06-D3(BJ)": -3.02, "rev-vdW-DF2": -2.95, "RPBE": -3.17, "ωB97M-V": -3.24}, {"member": "bare α-Al₂O₃(0001)", "note": "[surface] + BCl₃ → [converted surface] + AlCl₃.", "r²SCAN+rVV10": -1.6, "HSE06-D3(BJ)": -1.45, "rev-vdW-DF2": -1.66, "RPBE": -1.92, "ωB97M-V": -1.69}, {"member": "bare α-Fe₂O₃(01-12)", "note": "[surface] + BCl₃ → [converted surface] + FeCl₃. HSE06-D3(BJ) is less sure here.", "r²SCAN+rVV10": -0.17, "HSE06-D3(BJ)": -0.37, "rev-vdW-DF2": -0.13, "RPBE": -0.5}, {"member": "bare β-Ga₂O₃(010)", "note": "[surface] + BCl₃ → [converted surface] + GaCl₃. The whole face can rebuild to a lower form.", "r²SCAN+rVV10": -2.28, "HSE06-D3(BJ)": -2.31, "rev-vdW-DF2": -2.35, "RPBE": -2.58, "ωB97M-V": -2.46}], "agreement": {"margin": 0.03, "all methods but RPBE": {"on_each_member's_sign": {"agree": 20, "disagree": 2}, "on_each_pair's_order": {"agree": 212, "disagree": 14, "too_close_to_tell": 5}}, "all methods": {"on_each_member's_sign": {"agree": 20, "disagree": 2}, "on_each_pair's_order": {"agree": 205, "disagree": 23, "too_close_to_tell": 3}}, "HSE06-D3(BJ) against r²SCAN+rVV10": {"on_each_member's_sign": {"agree": 21, "disagree": 0, "too_close_to_tell": 1}, "on_each_pair's_order": {"agree": 223, "disagree": 5, "too_close_to_tell": 3}, "mean_difference": -0.0232, "mean_absolute_difference_as_percent_of_the_mean_size": 5.4, "mean_absolute_difference_in_changes_between_members_as_percent_of_their_mean_size": 6.4}, "rev-vdW-DF2 against r²SCAN+rVV10": {"on_each_member's_sign": {"agree": 20, "disagree": 2}, "on_each_pair's_order": {"agree": 216, "disagree": 9, "too_close_to_tell": 6}, "mean_difference": 0.00318, "mean_absolute_difference_as_percent_of_the_mean_size": 11.8, "mean_absolute_difference_in_changes_between_members_as_percent_of_their_mean_size": 15.8}, "ωB97M-V against r²SCAN+rVV10": {"on_each_member's_sign": {"agree": 17, "disagree": 0}, "on_each_pair's_order": {"agree": 131, "disagree": 3, "too_close_to_tell": 2}, "mean_difference": -0.0829, "mean_absolute_difference_as_percent_of_the_mean_size": 6.5, "mean_absolute_difference_in_changes_between_members_as_percent_of_their_mean_size": 7.5}, "RPBE against r²SCAN+rVV10": {"on_each_member's_sign": {"agree": 20, "disagree": 2}, "on_each_pair's_order": {"agree": 212, "disagree": 13, "too_close_to_tell": 6}, "mean_difference": 0.0873, "mean_absolute_difference_as_percent_of_the_mean_size": 29.9, "mean_absolute_difference_in_changes_between_members_as_percent_of_their_mean_size": 35.4}}}]}